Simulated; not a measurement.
{"material": "P-62m SrAs(10-10) on Fm-3m CaSe(100)", "family": "junctions of semiconductors and insulators", "design": {"substrate": "CaSe", "film": "SrAs", "fit": 1}, "method": "One abrupt interface between two stoichiometric slabs in vacuum, at 0 K, with the film strained to the substrate. Indices are on the axes of each space group's standard setting. Each crystal was relaxed beforehand in r²SCAN+rVV10 in VASP. The learned potential PET-MAD ranked its faces and endings, and with D3 chose the arrangement, and but for magnetic metals and some other magnets set the film's thinning and inner displacements and each slab's far face, which DFT holds as they are. r²SCAN+rVV10 in our DFT code (PAW, 480 eV, dipole correction) relaxed up to 6 Å on each side of the interface, and the same atoms of each slab alone, for up to three pairs of endings. The values are those of the pair with the highest work of separation less the cost of its two cuts, which is the potential's less what the bare slabs gain in DFT. Band edges are those of the unstrained bulk crystals in HSE06, plus any spin–orbit shift from r²SCAN in VASP, lined up by the atoms' potentials in each slab's middle, and followed to the interface along any field there.", "check_against_measurements": {"summary": "The valence offsets were compared with published measurements on 103 pairs, whatever face was measured, and the conduction offsets on 40, many of them derived from measured gaps. They were 0.91 and 0.93 eV off (root mean square). Half of the valence offsets were within 0.38 eV, but 19 missed by over 1 eV, and the worst by 3.9 eV. Sorted afterwards, those with a face that is said to be made neutral by a partly filled plane, or with a warning of a field, did no better than predicting no change, and those with a gap of over 6 eV were about 1.2 eV off. The work and the dipole are unchecked. About a fifth of the library was added after this comparison: most of its magnets, ordered alloys and semimetals, every crystal of over 24 atoms, and those with Pr, Nd or a noble gas.", "properties": {"valence offset": {"bar": "missed, with a mean error in a change of 0.92 eV, against a bar of 0.35 and 1.76 for predicting no change", "least_change_taken_as_resolved": "0.95 eV"}, "conduction offset": {"bar": "missed, with a mean error in a change of 0.70 eV, against a bar of 0.35 and 1.42 for predicting no change", "least_change_taken_as_resolved": "0.95 eV"}}}, "known_limit": "Our DFT code often warns that a k-mesh, which is shifted off Γ, lacks the crystal's symmetry. For 107 bulk crystals with that warning, the HSE06 gaps were within 0.1 eV of VASP's. Its effect on the slabs is untested.", "warnings": ["Nothing tests how far the two crystals would react in time, or whether this interface could be grown. Other faces, endings or oxygen contents can give very different values."], "substrate": {"formula": "CaSe", "space_group": "Fm-3m", "lattice_lengths_A": [5.92, 5.92, 5.92], "face": "(100)", "cells_in_the_ending": 1, "outer_planes_before_relaxing": "CaSe, CaSe at 3.0 Å", "on_the_relaxed_bare_face": "each element's outermost atom lies at a depth of 0.0 Å for Se and 0.1 Å for Ca", "hse06_gap_eV": 2.85, "r2scan_rvv10_gap_without_spin_orbit_coupling_eV": 2.46, "spin_orbit_coupling_included": true, "bare_ionisation_energy_eV": 5.03, "bare_electron_affinity_eV": 2.18}, "film": {"formula": "SrAs", "space_group": "P-62m", "lattice_lengths_A": [8.263, 8.263, 6.242], "face": "(10-10)", "cells_in_the_ending": 1, "outer_planes_before_relaxing": "SrAs₂, Sr at 0.3 Å, Sr₂As₂ at 2.5 Å", "on_the_relaxed_bare_face": "each element's outermost atom lies at a depth of 0.0 Å for Sr and 0.0 Å for As", "note": "The lattice lengths are the unstrained crystal's, and the bare levels the strained film's.", "hse06_gap_eV": 0.57, "r2scan_rvv10_gap_without_spin_orbit_coupling_eV": 0.3, "spin_orbit_coupling_included": true, "bare_ionisation_energy_eV": 3.39, "bare_electron_affinity_eV": 2.82}, "fit": "2 cells of SrAs(10-10) on 6 of CaSe(100), with [1-210] along [011], in 105.2 Å² and 180 atoms; the film is strained by +1.3% and +0.6% in the plane and −0.7% along its normal", "values": {"valence_offset_eV": 1.34, "conduction_offset_eV": -0.93, "work_of_separation_J_per_m2": 0.77, "shortest_distance_across_A": 2.99, "interface_dipole_eV": -0.29, "alignment": "straddling (type I), with the lower conduction edge in SrAs and the higher valence edge in SrAs"}, "standard_errors": {}, "definitions": {"valence_offset_eV": "The film's valence edge less the substrate's.", "conduction_offset_eV": "The film's conduction edge less the substrate's.", "work_of_separation_J_per_m2": "The energy to part the interface into two relaxed slabs, with the film still strained.", "shortest_distance_across_A": "The shortest distance between an atom of the substrate and one of the film.", "interface_dipole_eV": "How far joining raises the film's levels against the substrate's, from where a common vacuum level puts them."}, "search": ["the learned potential PET-MAD, with D3's dispersion, relaxed 32 placings, and has a work of separation of 0.79 J/m² for this one", "CaSe ends, before relaxing and in one cell of its face, in CaSe, CaSe at 3.0 Å", "SrAs ends, before relaxing and in one cell of its face, in SrAs₂, Sr at 0.3 Å, Sr₂As₂ at 2.5 Å"], "other_endings": [], "bonding": "shortest distance across 2.99 Å (As–Ca, the film's atom first); contacts within 1.17 times their covalent radii and 0.7 Å of both atoms' shortest: As–Ca 3.8 per nm² at 2.99–3.05 Å, Sr–Se 4.8 per nm² at 3.15–3.65 Å, Sr–Ca 1.0 per nm² at 3.81 Å", "structure": {"cell_A": [[8.373, 0.0, 0.0], [0.0, 12.559, 0.0], [0.0, 0.0, 60.48]], "symbols": "Ca Se Ca Se Ca Se Ca Se Ca Se Ca Se Ca Se Ca Se Ca Se Ca Se Ca Se Ca Se Ca Se Ca Se Ca Se Ca Se Ca Se Ca Se Ca Se Ca Se Ca Se Ca Se Ca Se Ca Se Ca Se Ca Se Ca Se Ca Se Ca Se Ca Se Ca Se Ca Se Ca Se Ca Se Ca Se Ca Se Ca Se Ca Se Ca Se Ca Se Ca Se Ca Se Sr As As Sr Sr Sr As As Sr As As Sr Sr As As Sr Sr Sr As As Sr As As Sr Sr As As Sr Sr Sr As As Sr As As Sr Sr As As Sr Sr Sr As As Sr As As Sr Sr As As Sr Sr Sr As As Sr As As Sr Sr As As Sr Sr Sr As As Sr As As Sr Sr As As Sr Sr Sr As As Sr As As Sr Sr As As Sr Sr Sr As As Sr As As Sr", "substrate_atoms": 84, "positions_from_the_learned_potential_A": [[0.0, 12.56, 6.95], [2.09, 2.09, 6.84], [2.09, 2.09, 9.8], [8.37, 12.56, 9.84], [0.0, 0.0, 12.78], [2.09, 2.09, 12.78], [2.09, 2.09, 15.74], [0.0, 0.0, 15.74], [0.0, 0.0, 18.7], [2.09, 2.09, 18.7], [2.14, 2.07, 21.69], [8.36, 0.0, 21.57], [8.33, 0.0, 24.32], [1.95, 2.06, 24.84], [0.0, 4.19, 6.95], [2.09, 6.28, 6.84], [2.09, 6.28, 9.8], [8.37, 4.19, 9.84], [0.0, 4.19, 12.78], [2.09, 6.28, 12.78], [2.09, 6.28, 15.74], [0.0, 4.19, 15.74], [0.0, 4.19, 18.7], [2.09, 6.28, 18.7], [2.13, 6.28, 21.62], [0.01, 4.17, 21.55], [0.03, 4.2, 24.29], [2.01, 6.28, 24.63], [0.0, 8.37, 6.95], [2.09, 10.46, 6.84], [2.09, 10.47, 9.8], [8.37, 8.37, 9.84], [0.0, 8.37, 12.78], [2.09, 10.47, 12.78], [2.09, 10.47, 15.74], [0.0, 8.37, 15.74], [0.0, 8.37, 18.7], [2.09, 10.47, 18.7], [2.14, 10.49, 21.7], [0.01, 8.39, 21.55], [0.02, 8.37, 24.29], [1.95, 10.5, 24.83], [4.19, 12.56, 6.95], [6.28, 2.09, 6.84], [6.28, 2.09, 9.8], [4.18, 12.56, 9.84], [4.19, 0.0, 12.78], [6.28, 2.09, 12.78], [6.28, 2.09, 15.74], [4.19, 0.0, 15.74], [4.19, 0.0, 18.7], [6.28, 2.09, 18.7], [6.23, 2.1, 21.65], [4.19, 0.0, 21.79], [4.29, 0.02, 25.1], [6.37, 2.15, 24.65], [4.19, 4.19, 6.95], [6.28, 6.28, 6.84], [6.28, 6.28, 9.8], [4.18, 4.19, 9.84], [4.19, 4.19, 12.78], [6.28, 6.28, 12.78], [6.28, 6.28, 15.74], [4.19, 4.19, 15.74], [4.19, 4.19, 18.7], [6.28, 6.28, 18.7], [6.25, 6.28, 21.67], [4.17, 4.18, 21.76], [4.17, 4.23, 24.85], [6.42, 6.28, 24.63], [4.19, 8.37, 6.95], [6.28, 10.46, 6.84], [6.28, 10.47, 9.8], [4.18, 8.37, 9.84], [4.19, 8.37, 12.78], [6.28, 10.47, 12.78], [6.28, 10.47, 15.74], [4.19, 8.37, 15.74], [4.19, 8.37, 18.7], [6.28, 10.47, 18.7], [6.23, 10.46, 21.65], [4.17, 8.38, 21.75], [4.17, 8.33, 24.83], [6.36, 10.42, 24.64], [2.51, 3.19, 53.64], [0.21, 5.07, 53.56], [0.21, 1.3, 53.57], [5.88, 0.05, 53.42], [1.8, 0.05, 51.22], [7.35, 3.19, 51.3], [4.38, 4.45, 51.4], [4.38, 1.93, 51.4], [5.68, 0.04, 49.1], [0.19, 5.04, 48.94], [0.15, 1.33, 48.93], [2.87, 3.18, 48.78], [7.06, 3.18, 46.72], [4.37, 5.04, 46.56], [4.34, 1.33, 46.57], [1.49, 0.04, 46.4], [5.95, 0.05, 44.2], [3.13, 3.19, 44.2], [0.16, 4.44, 44.2], [0.19, 1.93, 44.2], [1.49, 0.04, 41.99], [4.37, 5.04, 41.83], [4.34, 1.33, 41.83], [7.06, 3.18, 41.68], [2.87, 3.18, 39.62], [0.19, 5.04, 39.46], [0.15, 1.33, 39.46], [5.68, 0.04, 39.3], [1.77, 0.05, 37.1], [7.32, 3.19, 37.1], [4.35, 4.44, 37.09], [4.37, 1.93, 37.09], [5.68, 0.04, 34.89], [0.19, 5.04, 34.73], [0.15, 1.33, 34.72], [2.87, 3.18, 34.57], [7.06, 3.18, 32.51], [4.37, 5.04, 32.36], [4.34, 1.33, 32.36], [1.49, 0.04, 32.2], [6.04, 0.05, 30.14], [3.11, 3.2, 30.03], [0.18, 4.44, 29.9], [0.19, 1.93, 29.93], [1.63, 0.05, 27.73], [4.37, 5.05, 27.75], [4.33, 1.29, 27.93], [6.73, 3.08, 27.62], [2.51, 9.47, 53.64], [0.21, 11.35, 53.56], [0.21, 7.58, 53.57], [5.88, 6.33, 53.42], [1.8, 6.33, 51.22], [7.35, 9.46, 51.3], [4.38, 10.73, 51.4], [4.38, 8.21, 51.4], [5.68, 6.32, 49.1], [0.19, 11.32, 48.94], [0.15, 7.61, 48.93], [2.87, 9.46, 48.78], [7.06, 9.46, 46.72], [4.37, 11.32, 46.56], [4.34, 7.61, 46.57], [1.49, 6.32, 46.4], [5.95, 6.33, 44.2], [3.13, 9.47, 44.2], [0.16, 10.72, 44.2], [0.19, 8.21, 44.2], [1.49, 6.32, 41.99], [4.37, 11.32, 41.83], [4.34, 7.61, 41.83], [7.06, 9.46, 41.68], [2.87, 9.46, 39.62], [0.19, 11.32, 39.46], [0.15, 7.61, 39.46], [5.68, 6.32, 39.3], [1.77, 6.33, 37.1], [7.32, 9.47, 37.1], [4.35, 10.72, 37.09], [4.37, 8.21, 37.09], [5.68, 6.32, 34.89], [0.19, 11.32, 34.73], [0.15, 7.61, 34.72], [2.87, 9.46, 34.57], [7.06, 9.46, 32.51], [4.37, 11.32, 32.36], [4.34, 7.61, 32.36], [1.49, 6.32, 32.2], [5.98, 6.32, 30.02], [3.11, 9.44, 30.02], [0.19, 10.72, 29.92], [0.17, 8.21, 29.9], [1.64, 6.31, 27.74], [4.34, 11.37, 27.92], [4.37, 7.58, 27.74], [6.72, 9.56, 27.62]], "relaxed_positions_A": [[0.0, 12.56, 6.95], [2.09, 2.09, 6.84], [2.09, 2.09, 9.8], [8.37, 12.56, 9.84], [0.0, 0.0, 12.78], [2.09, 2.09, 12.78], [2.09, 2.09, 15.74], [0.0, 0.0, 15.74], [0.0, 0.0, 18.7], [2.09, 2.09, 18.7], [2.14, 2.07, 21.72], [8.37, 0.0, 21.57], [8.34, 0.0, 24.33], [1.96, 2.06, 24.8], [0.0, 4.19, 6.95], [2.09, 6.28, 6.84], [2.09, 6.28, 9.8], [8.37, 4.19, 9.84], [0.0, 4.19, 12.78], [2.09, 6.28, 12.78], [2.09, 6.28, 15.74], [0.0, 4.19, 15.74], [0.0, 4.19, 18.7], [2.09, 6.28, 18.7], [2.13, 6.28, 21.64], [0.02, 4.18, 21.55], [0.03, 4.2, 24.31], [2.01, 6.28, 24.63], [0.0, 8.37, 6.95], [2.09, 10.46, 6.84], [2.09, 10.47, 9.8], [8.37, 8.37, 9.84], [0.0, 8.37, 12.78], [2.09, 10.47, 12.78], [2.09, 10.47, 15.74], [0.0, 8.37, 15.74], [0.0, 8.37, 18.7], [2.09, 10.47, 18.7], [2.14, 10.49, 21.72], [0.02, 8.39, 21.55], [0.02, 8.37, 24.32], [1.97, 10.51, 24.8], [4.19, 12.56, 6.95], [6.28, 2.09, 6.84], [6.28, 2.09, 9.8], [4.18, 12.56, 9.84], [4.19, 0.0, 12.78], [6.28, 2.09, 12.78], [6.28, 2.09, 15.74], [4.19, 0.0, 15.74], [4.19, 0.0, 18.7], [6.28, 2.09, 18.7], [6.24, 2.1, 21.67], [4.2, 0.0, 21.76], [4.3, 0.01, 25.11], [6.38, 2.15, 24.64], [4.19, 4.19, 6.95], [6.28, 6.28, 6.84], [6.28, 6.28, 9.8], [4.18, 4.19, 9.84], [4.19, 4.19, 12.78], [6.28, 6.28, 12.78], [6.28, 6.28, 15.74], [4.19, 4.19, 15.74], [4.19, 4.19, 18.7], [6.28, 6.28, 18.7], [6.25, 6.28, 21.69], [4.17, 4.19, 21.74], [4.17, 4.22, 24.86], [6.41, 6.28, 24.62], [4.19, 8.37, 6.95], [6.28, 10.46, 6.84], [6.28, 10.47, 9.8], [4.18, 8.37, 9.84], [4.19, 8.37, 12.78], [6.28, 10.47, 12.78], [6.28, 10.47, 15.74], [4.19, 8.37, 15.74], [4.19, 8.37, 18.7], [6.28, 10.47, 18.7], [6.24, 10.46, 21.66], [4.17, 8.38, 21.73], [4.17, 8.35, 24.84], [6.37, 10.42, 24.64], [2.5, 3.18, 53.67], [0.2, 5.07, 53.58], [0.2, 1.29, 53.59], [5.87, 0.05, 53.45], [1.79, 0.05, 51.25], [7.34, 3.18, 51.33], [4.37, 4.44, 51.43], [4.37, 1.92, 51.42], [5.67, 0.04, 49.12], [0.18, 5.04, 48.96], [0.14, 1.33, 48.96], [2.86, 3.18, 48.81], [7.05, 3.18, 46.75], [4.37, 5.03, 46.59], [4.33, 1.32, 46.6], [1.48, 0.04, 46.43], [5.94, 0.05, 44.23], [3.12, 3.18, 44.23], [0.15, 4.44, 44.22], [0.18, 1.93, 44.23], [1.48, 0.04, 42.02], [4.36, 5.04, 41.86], [4.33, 1.33, 41.86], [7.05, 3.18, 41.71], [2.86, 3.18, 39.65], [0.18, 5.03, 39.49], [0.14, 1.32, 39.49], [5.67, 0.04, 39.33], [1.76, 0.05, 37.12], [7.31, 3.18, 37.12], [4.34, 4.44, 37.12], [4.36, 1.93, 37.12], [5.67, 0.04, 34.91], [0.18, 5.04, 34.76], [0.14, 1.33, 34.75], [2.86, 3.18, 34.6], [7.05, 3.18, 32.54], [4.37, 5.03, 32.38], [4.33, 1.32, 32.39], [1.48, 0.04, 32.22], [5.99, 0.05, 30.13], [3.11, 3.19, 30.03], [0.16, 4.43, 29.91], [0.17, 1.91, 29.95], [1.62, 0.05, 27.77], [4.36, 5.04, 27.74], [4.33, 1.3, 27.87], [6.73, 3.08, 27.64], [2.5, 9.46, 53.67], [0.2, 11.35, 53.58], [0.2, 7.57, 53.59], [5.87, 6.33, 53.45], [1.79, 6.33, 51.25], [7.34, 9.46, 51.33], [4.37, 10.72, 51.43], [4.37, 8.2, 51.42], [5.67, 6.32, 49.12], [0.18, 11.31, 48.96], [0.14, 7.61, 48.96], [2.86, 9.46, 48.81], [7.05, 9.46, 46.75], [4.37, 11.31, 46.59], [4.33, 7.6, 46.6], [1.48, 6.31, 46.43], [5.94, 6.33, 44.23], [3.12, 9.46, 44.23], [0.15, 10.72, 44.22], [0.18, 8.21, 44.23], [1.48, 6.32, 42.02], [4.36, 11.31, 41.86], [4.33, 7.61, 41.86], [7.05, 9.46, 41.71], [2.86, 9.46, 39.65], [0.18, 11.31, 39.49], [0.14, 7.6, 39.49], [5.67, 6.31, 39.33], [1.76, 6.33, 37.12], [7.31, 9.46, 37.12], [4.34, 10.72, 37.12], [4.36, 8.21, 37.12], [5.67, 6.32, 34.91], [0.18, 11.31, 34.76], [0.14, 7.61, 34.75], [2.86, 9.46, 34.6], [7.05, 9.46, 32.54], [4.37, 11.31, 32.38], [4.33, 7.6, 32.39], [1.48, 6.31, 32.22], [5.96, 6.32, 30.05], [3.11, 9.45, 30.02], [0.18, 10.73, 29.95], [0.16, 8.21, 29.91], [1.63, 6.32, 27.77], [4.34, 11.36, 27.86], [4.36, 7.59, 27.73], [6.73, 9.56, 27.64]], "largest_force_eV_per_A": 0.075}, "run_times": ["structure search with the learned potential PET-MAD and D3 (180 atoms): 169 s on 16 vCPUs (AMD EPYC).", "r²SCAN+rVV10 potentials and edges of a bulk crystal in our DFT code, 2 runs (2 to 12 atoms): 8 to 9 s each on 16 vCPUs (AMD EPYC).", "HSE06 band edges of a bulk crystal in our DFT code, 2 runs (2 to 12 atoms): 5 to 22 s each on 16 vCPUs (AMD EPYC).", "r²SCAN+rVV10 relaxation of a slab in our DFT code, 3 runs (84 to 180 atoms): 49 to 870 s each on 16 vCPUs (AMD EPYC, Intel Xeon).", "r²SCAN+rVV10 single point of a slab in our DFT code, 3 runs (84 to 180 atoms): 75 to 426 s each on 16 vCPUs (AMD EPYC, Intel Xeon)."]}